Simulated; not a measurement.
{"material": "Hf0.5Zr0.5O2 with Si on 12.5% of the cation sites, as a (001) film at 0% biaxial strain", "wanted": "its polar phase's reversal", "method": "Plane-wave PAW r²SCAN+rVV10 relaxations, in a cell of 96 sites, from starts that the learned potential PET-MAD proposed.", "no_result": "No stress-free polar phase was found for this composition, so there was no plane from which to strain a film.", "run_times": ["one phase's search with PET-MAD, and its r²SCAN+rVV10 relaxations, 5 runs (96 atoms): 491 to 723 s each on 4 vCPUs (AMD EPYC).", "one phase's search with PET-MAD, and its r²SCAN+rVV10 relaxations, 5 runs (96 atoms): 288 to 682 s each on 8 vCPUs (AMD EPYC)."]}